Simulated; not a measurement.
{"property": "segregation of a dopant, solute or vacancy to a planar fault", "host": "SiC", "host_structure": "zinc-blende", "fault": "intrinsic stacking fault on (1 1 1)", "guest": "Hf on a site of Si, neutral", "series": ["Guests on sites of Si at the intrinsic stacking fault on (1 1 1) in zinc-blende SiC"], "definition": "A segregation energy is that of the cell with the guest at a site, less that with it at the reference, 12.9 Å from the fault's middle. A negative one means that the fault binds the guest. The record is for this charge alone, which needn't be the stable one.", "method": "r²SCAN in VASP 6.6.1, with plane waves and PAW, in a fixed periodic cell of 264 sites, in which the faults lie 28 Å apart and the guest 10.7 Å from its images. The learned potential PET-MAD, which knows no charge, relaxed 24 starts, with the guest or its neighbours pushed off each site. r²SCAN relaxed every atom, from each ideal site, shaken and without symmetry. It took the PAW files C, Si and Hf_sv_GW, and our own optimiser moved the atoms. Any Bader charges are critic2's, on VASP's grid, and any moments are within the PAW spheres. The plane waves had a cutoff of 500 eV, with Gaussian smearing of 0.01 eV, and energies are taken to zero width. The k-mesh was 2×2×1, shifted off Γ. Each final structure was run with and without spin, unless it had closed shells and a gap of over 0.4 eV, and the lower state kept. HSE06 and PBEsol repeated the main sites as single points on r²SCAN's structures, at 500 and 500 eV. The structures were scaled by 1.001 for PBEsol, which brings the pure host to that functional's own volume. HSE06 began from r²SCAN's spin, at the one k-point (¼, ¼, ¼) and with a coarser grid for the orbitals, and its energies add r²SCAN's change from those to its own mesh and grid. There is no spin–orbit coupling, and no vibration or temperature. Neighbours are listed out to 2.30 Å, or to 1.22 times the nearest one's distance if that is more. The clean fault's and the perfect crystal's values are from smaller cells, with their own meshes and cutoffs.", "known_errors": "No segregation energy has been checked against a measurement. Wider or longer cells moved ten guests' energies by 0.003 eV (3%) on average, and at most by 0.019. A search with about three times the starts, and harder shakes, changed one of 32 cases drawn at random by over 0.01 eV: an interstitial H, by 0.08. None of those guests had a lone pair. Any checks and tests that are quoted were made in another program, our DFT code, on like cells. On 33 cases in semiconductors, the two programs' segregation energies differed on average by 0.005 eV (2%) in r²SCAN and 0.004 (2%) in HSE06, and at most by 0.04 of 1.5 eV.", "segregation_energy_on_the_site_nearest_the_fault's_middle_eV": {"r2SCAN": -0.205, "HSE06": -0.212, "PBEsol": -0.151}, "agreement": "The methods agree on the sign. They span 0.061, or 32% of their mean size.", "lowest_site_near_the_fault": {"height_ang": 2.83, "segregation_energy_eV": {"r2SCAN": -0.213, "HSE06": -0.214, "PBEsol": -0.173}}, "sites": [{"height_ang": 0.32, "segregation_energy_eV": {"r2SCAN": -0.205, "HSE06": -0.212, "PBEsol": -0.151}, "r2SCAN": {"without_the_guest": {"stacking": "hexagonal", "neighbours_ang": "3 C at 1.886, 1 C at 1.891"}, "neighbours_ang": "3 C at 2.095, 1 C at 2.107", "move_off_the_site_ang": 0.07, "bader_charge_e": 2.0, "gap_on_a_mesh_that_misses_the_band_edges_eV": 2.18}}, {"height_ang": -2.21, "segregation_energy_eV": {"r2SCAN": -0.002, "HSE06": -0.012, "PBEsol": 0.014}, "r2SCAN": {"without_the_guest": {"stacking": "hexagonal", "neighbours_ang": "4 C at 1.888"}, "neighbours_ang": "1 C at 2.086, 3 C at 2.091", "move_off_the_site_ang": 0.0, "bader_charge_e": 2.0, "gap_on_a_mesh_that_misses_the_band_edges_eV": 2.17}}, {"height_ang": 2.83, "segregation_energy_eV": {"r2SCAN": -0.213, "HSE06": -0.214, "PBEsol": -0.173}, "r2SCAN": {"without_the_guest": {"stacking": "cubic", "neighbours_ang": "4 C at 1.885"}, "neighbours_ang": "3 C at 2.093, 1 C at 2.113", "move_off_the_site_ang": 0.07, "bader_charge_e": 2.0, "gap_on_a_mesh_that_misses_the_band_edges_eV": 2.19}}, {"height_ang": -4.73, "segregation_energy_eV": {"r2SCAN": 0.002}, "r2SCAN": {"without_the_guest": {"stacking": "cubic", "neighbours_ang": "4 C at 1.885"}, "neighbours_ang": "4 C at 2.090", "move_off_the_site_ang": 0.01, "bader_charge_e": 2.0, "gap_on_a_mesh_that_misses_the_band_edges_eV": 2.15}}, {"height_ang": -12.27, "segregation_energy_eV": {"r2SCAN": 0.0}, "r2SCAN": {"without_the_guest": {"stacking": "cubic", "neighbours_ang": "4 C at 1.885"}, "neighbours_ang": "3 C at 2.089, 1 C at 2.094", "move_off_the_site_ang": 0.01, "bader_charge_e": 2.0, "gap_on_a_mesh_that_misses_the_band_edges_eV": 2.16}}, {"height_ang": 12.89, "role": "the reference", "stands_at_eV": 0.0, "r2SCAN": {"without_the_guest": {"stacking": "cubic", "neighbours_ang": "4 C at 1.885"}, "neighbours_ang": "3 C at 2.089, 1 C at 2.094", "move_off_the_site_ang": 0.01, "bader_charge_e": 2.0, "gap_on_a_mesh_that_misses_the_band_edges_eV": 2.16}}], "change_in_the_fault's_energy_for_each_percent_of_those_sites_mJ_per_m2": {"about": "It's an estimate for dilute guests spread at random, with no segregation. One part sums the energies on the 4 atomic planes of Si nearest the fault, and is uncertain by about 0.4, from the reference alone. The other is from the fault's own stress, as each per cent changes the lattice by +0.164%, taken as alike along all axes.", "r2SCAN": -6.3, "its_parts": {"from_the_sites": -8.2, "from_the_lattice": 1.8}}, "relaxation_volume_at_the_reference_from_the_cell's_pressure_r2SCAN_ang3": 10.2, "clean_fault_r2SCAN": {"energy_mJ_per_m2": 17.3, "expansion_along_the_normal_ang": 0.017, "volume_for_each_site_ang3": 10.32}, "perfect_crystal_r2SCAN": {"space_group": "F-43m (216)", "unstrained_cell_to_which_the_indices_refer": {"a_ang": 4.354, "b_ang": 4.354, "c_ang": 4.354, "alpha": 90.0, "beta": 90.0, "gamma": 90.0}, "bulk_modulus_at_fixed_shape_and_sites_GPa": 228, "unstrained_gap_on_its_own_denser_mesh_eV": 1.73}, "structures_r2SCAN": {"about": "The atoms are those nearest the guest, in Å from it, with z along the fault's normal.", "cell_ang": [[9.236, -5.333, 0.0], [0.0, 10.665, 0.0], [0.0, 0.0, 27.668]], "at_a_height_of_0.32_ang": ["Hf 0.000 0.000 0.000", "C -1.729 -0.998 -0.635", "C 1.729 -0.998 -0.635", "C 0.000 1.997 -0.635", "C 0.000 0.000 2.107", "C 0.000 0.000 -3.035", "Si -1.585 -0.915 -2.477", "Si 1.585 -0.915 -2.477", "Si 0.000 1.831 -2.477", "Si 1.551 2.716 0.064", "Si 3.127 -0.015 0.064", "Si -1.577 -2.700 0.064", "Si 1.577 -2.700 0.064", "Si -3.127 -0.015 0.064", "Si -1.550 2.716 0.064", "Si -1.551 -0.895 2.618", "Si 0.001 1.791 2.618", "Si 1.551 -0.895 2.618"], "at_the_reference": ["Hf 0.000 0.000 0.000", "C 1.703 0.983 -0.705", "C 0.000 -1.966 -0.705", "C -1.703 0.983 -0.705", "C 0.000 0.000 2.094", "Si 1.569 2.697 -0.012", "Si 3.120 0.011 -0.012", "Si 1.551 -2.708 -0.012", "Si -3.120 0.010 -0.012", "Si -1.570 2.697 -0.012", "Si -1.552 -2.707 -0.012", "Si 1.554 -0.898 2.559", "Si -1.555 -0.898 2.559", "Si 0.000 1.795 2.559", "Si 1.569 0.906 -2.556", "Si 0.000 -1.812 -2.556", "Si -1.569 0.906 -2.556"]}, "run_times": ["r²SCAN relaxation of the perfect crystal, in VASP (2 atoms): 102 s on 16 vCPUs (AMD EPYC).", "r²SCAN relaxation of a fault, with single points of it and of the perfect crystal, in VASP (22 atoms): 481 s on 32 vCPUs (AMD EPYC).", "a search of a guest's sites and forms on the learned potential PET-MAD (264 atoms): 203 s on 16 vCPUs (AMD EPYC).", "r²SCAN runs of the wide cell without a guest, in VASP, 2 runs (264 atoms): 772 to 3,918 s each on 32 vCPUs (AMD EPYC, Intel Xeon).", "r²SCAN relaxation and single point of a guest at one site, in VASP, 6 runs (264 atoms): 2,882 to 4,689 s each on 32 vCPUs (AMD EPYC).", "HSE06 single points on r²SCAN's structures, in VASP, 4 runs (264 atoms): 2,604 to 3,845 s each on 32 vCPUs (AMD EPYC).", "PBEsol search for the perfect crystal's volume, in VASP (2 atoms): 15 s on 16 vCPUs (AMD EPYC).", "PBEsol single points on r²SCAN's structures, in VASP, 4 runs (264 atoms): 343 to 511 s each on 32 vCPUs (AMD EPYC)."]}